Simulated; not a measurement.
{"material": "C2/c Ta₂O₅(110) on I-42d MgGeAs₂(101)", "family": "junctions of semiconductors and insulators", "design": {"substrate": "MgGeAs2", "film": "Ta2O5", "fit": 1}, "method": "One abrupt interface between two stoichiometric slabs in vacuum, at 0 K, with the film strained to the substrate. Indices are on the axes of each space group's standard setting. Each crystal was relaxed beforehand in r²SCAN+rVV10 in VASP. The learned potential PET-MAD ranked its faces and endings, and with D3 chose the arrangement, and but for magnetic metals and some other magnets set the film's thinning and inner displacements and each slab's far face, which DFT holds as they are. r²SCAN+rVV10 in our DFT code (PAW, 480 eV, dipole correction) relaxed up to 6 Å on each side of the interface, and the same atoms of each slab alone, for up to three pairs of endings. The values are those of the pair with the highest work of separation less the cost of its two cuts, which is the potential's less what the bare slabs gain in DFT. Band edges are those of the unstrained bulk crystals in HSE06, plus any spin–orbit shift from r²SCAN in VASP, lined up by the atoms' potentials in each slab's middle, and followed to the interface along any field there.", "check_against_measurements": {"summary": "The valence offsets were compared with published measurements on 103 pairs, whatever face was measured, and the conduction offsets on 40, many of them derived from measured gaps. They were 0.91 and 0.93 eV off (root mean square). Half of the valence offsets were within 0.38 eV, but 19 missed by over 1 eV, and the worst by 3.9 eV. Sorted afterwards, those with a face that is said to be made neutral by a partly filled plane, or with a warning of a field, did no better than predicting no change, and those with a gap of over 6 eV were about 1.2 eV off. The work and the dipole are unchecked. About a fifth of the library was added after this comparison: most of its magnets, ordered alloys and semimetals, every crystal of over 24 atoms, and those with Pr, Nd or a noble gas.", "properties": {"valence offset": {"bar": "missed, with a mean error in a change of 0.92 eV, against a bar of 0.35 and 1.76 for predicting no change", "least_change_taken_as_resolved": "0.95 eV"}, "conduction offset": {"bar": "missed, with a mean error in a change of 0.70 eV, against a bar of 0.35 and 1.42 for predicting no change", "least_change_taken_as_resolved": "0.95 eV"}}}, "known_limit": "Our DFT code often warns that a k-mesh, which is shifted off Γ, lacks the crystal's symmetry. For 107 bulk crystals with that warning, the HSE06 gaps were within 0.1 eV of VASP's. Its effect on the slabs is untested.", "warnings": ["This is the B form of Ta₂O₅, which is made under pressure, and not the form of usual films.", "Nothing tests how far the two crystals would react in time, or whether this interface could be grown. Other faces, endings or oxygen contents can give very different values."], "caution": "Some of these results are doubtful; see the notes after them.", "substrate": {"formula": "MgGeAs2", "space_group": "I-42d", "lattice_lengths_A": [5.944, 5.944, 11.071], "face": "(101)", "cells_in_the_ending": 2, "outer_planes_before_relaxing": "As, Mg₂ at 0.7 Å, As₂ at 1.4 Å, Ge₂ at 2.0 Å", "on_the_relaxed_bare_face": "each element's outermost atom lies at a depth of 0.0 Å for As, 0.9 Å for Mg and 1.5 Å for Ge", "hse06_gap_eV": 1.51, "r2scan_rvv10_gap_without_spin_orbit_coupling_eV": 1.25, "spin_orbit_coupling_included": true, "bare_ionisation_energy_eV": 4.78, "bare_electron_affinity_eV": 3.26}, "film": {"formula": "Ta2O5", "space_group": "C2/c", "lattice_lengths_A": [12.798, 4.838, 5.511], "face": "(110)", "cells_in_the_ending": 1, "outer_planes_before_relaxing": "TaO₂, O₂ at 1.0 Å, TaO at 1.4 Å, TaO at 2.2 Å", "on_the_relaxed_bare_face": "each element's outermost atom lies at a depth of 0.0 Å for O and 0.5 Å for Ta", "note": "The lattice lengths are the unstrained crystal's, and the bare levels the strained film's.", "hse06_gap_eV": 4.69, "r2scan_rvv10_gap_without_spin_orbit_coupling_eV": 3.68, "spin_orbit_coupling_included": true, "bare_ionisation_energy_eV": 7.53, "bare_electron_affinity_eV": 2.84}, "fit": "2 cells of Ta₂O₅(110) on 2 of MgGeAs₂(101), with [1-10] along [1-1-1], in 74.7 Å² and 192 atoms; the film is strained by +4.4% and −2.5% in the plane and +0.0% along its normal", "values": {"valence_offset_eV": -3.48, "conduction_offset_eV": -0.31, "work_of_separation_J_per_m2": 1.28, "shortest_distance_across_A": 1.97, "interface_dipole_eV": -0.73, "alignment": "staggered (type II), with the lower conduction edge in Ta₂O₅ and the higher valence edge in MgGeAs₂"}, "standard_errors": {}, "definitions": {"valence_offset_eV": "The film's valence edge less the substrate's.", "conduction_offset_eV": "The film's conduction edge less the substrate's.", "work_of_separation_J_per_m2": "The energy to part the interface into two relaxed slabs, with the film still strained.", "shortest_distance_across_A": "The shortest distance between an atom of the substrate and one of the film.", "interface_dipole_eV": "How far joining raises the film's levels against the substrate's, from where a common vacuum level puts them."}, "search": ["the learned potential PET-MAD, with D3's dispersion, relaxed 32 placings, and has a work of separation of 1.37 J/m² for this one", "MgGeAs₂(101) is made neutral by a partly filled outer plane, and ends, before relaxing and in 2 cells of its face, in As, Mg₂ at 0.7 Å, As₂ at 1.4 Å, Ge₂ at 2.0 Å", "Ta₂O₅ ends, before relaxing and in one cell of its face, in TaO₂, O₂ at 1.0 Å, TaO at 1.4 Å, TaO at 2.2 Å"], "other_endings": [], "bonding": "shortest distance across 1.97 Å (O–Mg, the film's atom first); contacts within 1.17 times their covalent radii and 0.7 Å of both atoms' shortest: O–Mg 9.4 per nm² at 1.97–2.31 Å, Ta–As 5.4 per nm² at 2.61–3.21 Å", "structure": {"cell_A": [[2.972, 6.283, 0.0], [-8.916, 6.283, 0.0], [0.0, 0.0, 57.6]], "symbols": "As Mg Mg As As Ge Ge As As Ge Ge As As Mg Mg As As Mg Mg As As Ge Ge As As Ge Ge As As Mg Mg As As Mg Mg As As Ge Ge As As Ge Ge As As Mg Mg As As Mg Mg As As Ge Ge As As Ge Ge As As Mg Mg As As Mg Mg As As Ge Ge As As Ge Ge As As Mg Mg As O Ta O O O Ta O O Ta O O O Ta O O Ta O O O Ta O O Ta O O O Ta O O Ta O O O Ta O O Ta O O O Ta O O Ta O O O Ta O O Ta O O O Ta O O Ta O O O Ta O O Ta O O O Ta O O Ta O O O Ta O O Ta O O O Ta O O Ta O O O Ta O O Ta O O O Ta O O Ta O O O Ta O O Ta O O O Ta O", "substrate_atoms": 80, "positions_from_the_learned_potential_A": [[-2.06, 5.87, 6.79], [-2.34, 8.41, 7.64], [0.7, 1.79, 8.15], [-4.09, 4.7, 7.85], [1.59, 4.27, 7.91], [-5.91, 6.5, 8.24], [-0.25, 5.8, 8.56], [-1.83, 1.62, 9.02], [-4.47, 8.33, 9.14], [-2.96, 3.67, 9.86], [-5.84, 10.24, 9.83], [-7.28, 5.84, 10.29], [-1.54, 5.47, 10.54], [-3.02, 7.54, 11.16], [-0.07, 1.37, 11.17], [-4.35, 3.18, 11.81], [-7.22, 9.57, 11.78], [-5.94, 5.16, 12.49], [0.0, 5.16, 12.49], [-4.46, 7.15, 13.28], [1.49, 7.15, 13.28], [-5.94, 9.01, 13.8], [-2.97, 2.72, 13.8], [-1.63, 4.65, 14.46], [-4.61, 10.93, 14.46], [-2.97, 6.57, 15.11], [0.0, 0.29, 15.11], [-7.43, 8.42, 15.64], [-1.49, 8.42, 15.64], [-2.97, 10.41, 16.42], [0.0, 4.13, 16.42], [-4.31, 6.05, 17.07], [1.63, 6.05, 17.07], [-5.94, 7.97, 17.73], [0.0, 7.97, 17.73], [-4.46, 9.97, 18.51], [-1.49, 3.68, 18.51], [-5.94, 11.82, 19.04], [-2.97, 5.54, 19.04], [-1.63, 7.46, 19.69], [-7.58, 7.46, 19.69], [-2.97, 9.38, 20.35], [0.0, 3.1, 20.35], [1.49, 4.95, 20.87], [-4.46, 4.95, 20.87], [-5.94, 6.94, 21.66], [0.0, 6.94, 21.66], [-4.31, 8.86, 22.31], [-1.34, 2.58, 22.31], [-5.94, 10.79, 22.97], [-2.97, 4.5, 22.97], [-7.43, 6.49, 23.75], [-1.49, 6.49, 23.75], [0.0, 2.06, 24.28], [-2.97, 8.35, 24.28], [-4.61, 3.99, 24.93], [1.34, 3.99, 24.93], [-5.94, 5.91, 25.58], [0.0, 5.91, 25.58], [-1.49, 1.48, 26.11], [-4.46, 7.76, 26.11], [-5.94, 9.75, 26.89], [-2.97, 3.47, 26.89], [-7.3, 5.45, 27.57], [-1.27, 5.38, 27.55], [-0.17, 0.91, 28.39], [-3.1, 7.08, 28.29], [1.32, 2.98, 28.95], [-1.75, 9.23, 28.65], [-0.02, 4.95, 29.61], [-5.95, 4.86, 29.52], [-4.54, 6.65, 30.48], [1.31, 6.77, 30.59], [-5.74, 8.72, 30.3], [-3.17, 2.41, 30.4], [-2.07, 4.54, 30.76], [-4.71, 10.68, 31.2], [0.5, 1.33, 34.32], [-2.34, 6.07, 32.82], [-1.42, 8.53, 32.4], [-0.22, 1.57, 50.81], [0.59, 3.28, 50.23], [1.61, 4.81, 50.71], [-0.08, 6.62, 49.76], [-0.9, 4.09, 49.66], [1.93, 6.56, 49.59], [-7.28, 9.0, 48.87], [-8.35, 6.14, 48.72], [-0.92, 5.69, 48.36], [-1.44, 1.66, 48.26], [1.01, 5.3, 47.9], [-5.5, 10.32, 47.18], [-7.1, 5.8, 47.19], [-1.67, 4.22, 47.15], [0.8, 3.06, 46.15], [1.72, 4.71, 46.15], [-8.8, 6.43, 46.09], [-1.97, 1.93, 45.41], [0.49, 5.62, 45.13], [0.13, 1.77, 44.91], [-6.08, 10.5, 44.65], [-7.13, 7.75, 44.15], [0.03, 7.05, 43.88], [-0.32, 3.2, 43.67], [-0.84, 0.61, 43.39], [-7.36, 5.53, 42.75], [-1.54, 4.09, 42.6], [-0.61, 5.76, 42.61], [1.9, 4.48, 41.69], [2.83, 6.14, 41.69], [-7.7, 7.85, 41.55], [-0.85, 3.35, 40.9], [1.61, 7.04, 40.62], [1.26, 3.19, 40.41], [-7.93, 5.64, 40.14], [-6.01, 9.17, 39.64], [-1.82, 2.19, 39.38], [0.8, 4.62, 39.16], [0.29, 2.03, 38.88], [-1.78, 3.8, 38.19], [-0.42, 5.54, 38.15], [0.53, 7.17, 38.11], [-5.9, 12.26, 36.96], [-7.95, 7.57, 37.2], [-6.51, 9.38, 36.96], [0.28, 4.91, 36.33], [-0.19, 2.26, 36.07], [-6.64, 10.84, 35.66], [-6.86, 7.17, 35.44], [-4.95, 10.71, 34.82], [-0.69, 3.85, 34.85], [2.02, 6.19, 34.35], [1.3, 3.48, 34.41], [-0.57, 5.4, 33.66], [0.44, 7.16, 33.7], [-1.14, 2.37, 33.63], [-4.68, 4.72, 50.81], [-3.87, 6.42, 50.23], [-2.85, 7.96, 50.71], [-4.54, 9.76, 49.76], [-5.36, 7.23, 49.66], [-2.53, 9.7, 49.59], [-2.82, 5.86, 48.87], [-3.89, 3.0, 48.72], [-5.38, 8.83, 48.36], [-5.9, 4.8, 48.26], [-3.45, 8.44, 47.9], [-1.05, 7.18, 47.18], [-2.64, 2.66, 47.19], [-6.12, 7.36, 47.15], [-3.66, 6.2, 46.15], [-2.74, 7.85, 46.15], [-4.34, 3.29, 46.09], [-6.43, 5.07, 45.41], [-3.97, 8.76, 45.13], [-4.33, 4.91, 44.91], [-1.62, 7.36, 44.65], [-2.67, 4.6, 44.15], [-4.43, 10.19, 43.88], [-4.78, 6.34, 43.67], [-5.3, 3.75, 43.39], [-2.9, 2.39, 42.75], [-6.0, 7.24, 42.6], [-5.07, 8.9, 42.61], [-2.56, 7.62, 41.69], [-1.63, 9.29, 41.69], [-3.24, 4.71, 41.55], [-5.3, 6.49, 40.9], [-2.85, 10.18, 40.62], [-3.2, 6.33, 40.41], [-3.47, 2.5, 40.14], [-1.55, 6.03, 39.64], [-6.27, 5.33, 39.38], [-3.66, 7.76, 39.16], [-4.17, 5.17, 38.88], [-6.26, 6.97, 38.17], [-4.89, 8.7, 38.14], [-3.94, 10.34, 38.09], [-1.45, 9.05, 37.25], [-3.52, 4.42, 37.19], [-2.12, 6.15, 37.1], [-4.2, 7.97, 36.43], [-4.75, 5.38, 36.18], [-2.26, 7.75, 36.03], [-2.38, 4.03, 35.58], [-0.43, 7.56, 35.23], [-5.09, 6.7, 34.78], [-2.49, 9.29, 34.84], [-3.07, 6.64, 34.55], [-4.83, 8.32, 33.64], [-3.73, 9.89, 33.63], [-5.71, 5.44, 33.56]], "relaxed_positions_A": [[-2.06, 5.87, 6.79], [-2.34, 8.41, 7.64], [0.7, 1.79, 8.15], [-4.09, 4.7, 7.85], [1.59, 4.27, 7.91], [-5.91, 6.5, 8.24], [-0.25, 5.8, 8.56], [-1.83, 1.62, 9.02], [-4.47, 8.33, 9.14], [-2.96, 3.67, 9.86], [-5.84, 10.24, 9.83], [-7.28, 5.84, 10.29], [-1.54, 5.47, 10.54], [-3.02, 7.54, 11.16], [-0.07, 1.37, 11.17], [-4.35, 3.18, 11.81], [-7.22, 9.57, 11.78], [-5.94, 5.16, 12.49], [0.0, 5.16, 12.49], [-4.46, 7.15, 13.28], [1.49, 7.15, 13.28], [-5.94, 9.01, 13.8], [-2.97, 2.72, 13.8], [-1.63, 4.65, 14.46], [-4.61, 10.93, 14.46], [-2.97, 6.57, 15.11], [0.0, 0.29, 15.11], [-7.43, 8.42, 15.64], [-1.49, 8.42, 15.64], [-2.97, 10.41, 16.42], [0.0, 4.13, 16.42], [-4.31, 6.05, 17.07], [1.63, 6.05, 17.07], [-5.94, 7.97, 17.73], [0.0, 7.97, 17.73], [-4.46, 9.97, 18.51], [-1.49, 3.68, 18.51], [-5.94, 11.82, 19.04], [-2.97, 5.54, 19.04], [-1.63, 7.46, 19.69], [-7.58, 7.46, 19.69], [-2.97, 9.38, 20.35], [0.0, 3.1, 20.35], [1.49, 4.95, 20.87], [-4.46, 4.95, 20.87], [-5.94, 6.94, 21.66], [0.0, 6.94, 21.66], [-4.31, 8.86, 22.31], [-1.34, 2.58, 22.31], [-5.94, 10.79, 22.97], [-2.97, 4.5, 22.97], [-7.43, 6.49, 23.75], [-1.49, 6.49, 23.75], [0.0, 2.06, 24.28], [-2.97, 8.35, 24.28], [-4.61, 3.99, 24.93], [1.34, 3.99, 24.93], [-5.94, 5.91, 25.58], [0.0, 5.91, 25.58], [-1.49, 1.48, 26.11], [-4.46, 7.76, 26.11], [-5.94, 9.75, 26.89], [-2.97, 3.47, 26.89], [-7.32, 5.46, 27.57], [-1.28, 5.41, 27.55], [-0.18, 0.93, 28.38], [-3.14, 7.05, 28.28], [1.31, 3.0, 28.98], [-1.77, 9.19, 28.65], [-0.04, 4.97, 29.6], [-5.94, 4.84, 29.47], [-4.54, 6.62, 30.51], [1.3, 6.79, 30.6], [-5.81, 8.68, 30.4], [-3.18, 2.44, 30.4], [-2.14, 4.6, 30.71], [-4.67, 10.65, 31.2], [0.53, 1.32, 34.25], [-2.35, 6.08, 32.79], [-1.38, 8.57, 32.44], [-0.24, 1.57, 50.79], [0.58, 3.27, 50.21], [1.6, 4.81, 50.69], [-0.09, 6.61, 49.74], [-0.91, 4.08, 49.64], [1.92, 6.55, 49.57], [-7.29, 8.99, 48.85], [-8.36, 6.13, 48.7], [-0.93, 5.68, 48.34], [-1.46, 1.65, 48.24], [1.0, 5.29, 47.88], [-5.51, 10.31, 47.16], [-7.11, 5.79, 47.17], [-1.68, 4.21, 47.13], [0.79, 3.05, 46.13], [1.71, 4.7, 46.13], [-8.81, 6.42, 46.07], [-1.98, 1.92, 45.39], [0.47, 5.61, 45.11], [0.12, 1.76, 44.89], [-6.09, 10.49, 44.63], [-7.14, 7.74, 44.13], [0.02, 7.04, 43.86], [-0.33, 3.19, 43.65], [-0.85, 0.6, 43.37], [-7.37, 5.52, 42.73], [-1.55, 4.09, 42.58], [-0.62, 5.75, 42.59], [1.89, 4.47, 41.67], [2.82, 6.14, 41.67], [-7.71, 7.85, 41.53], [-0.86, 3.34, 40.88], [1.6, 7.04, 40.6], [1.24, 3.18, 40.39], [-7.94, 5.63, 40.12], [-6.02, 9.16, 39.62], [-1.83, 2.18, 39.36], [0.79, 4.61, 39.15], [0.28, 2.03, 38.86], [-1.77, 3.79, 38.2], [-0.43, 5.53, 38.09], [0.53, 7.17, 38.09], [-5.89, 12.24, 36.97], [-7.95, 7.56, 37.17], [-6.51, 9.38, 36.96], [0.27, 4.9, 36.32], [-0.18, 2.24, 36.04], [-6.62, 10.86, 35.64], [-6.85, 7.16, 35.44], [-4.94, 10.68, 34.82], [-0.69, 3.83, 34.79], [2.04, 6.19, 34.38], [1.3, 3.49, 34.4], [-0.57, 5.4, 33.64], [0.44, 7.15, 33.67], [-1.12, 2.36, 33.6], [-4.69, 4.71, 50.79], [-3.88, 6.41, 50.21], [-2.86, 7.95, 50.69], [-4.55, 9.75, 49.74], [-5.37, 7.22, 49.64], [-2.54, 9.69, 49.57], [-2.84, 5.85, 48.85], [-3.9, 2.99, 48.7], [-5.39, 8.82, 48.34], [-5.91, 4.79, 48.24], [-3.46, 8.44, 47.88], [-1.06, 7.17, 47.16], [-2.65, 2.65, 47.17], [-6.14, 7.36, 47.13], [-3.67, 6.19, 46.13], [-2.75, 7.85, 46.13], [-4.35, 3.28, 46.07], [-6.44, 5.06, 45.39], [-3.98, 8.76, 45.11], [-4.34, 4.9, 44.89], [-1.63, 7.35, 44.63], [-2.68, 4.6, 44.13], [-4.44, 10.19, 43.86], [-4.79, 6.33, 43.65], [-5.31, 3.75, 43.37], [-2.91, 2.38, 42.73], [-6.01, 7.23, 42.58], [-5.08, 8.89, 42.59], [-2.57, 7.62, 41.67], [-1.64, 9.28, 41.67], [-3.25, 4.7, 41.53], [-5.32, 6.48, 40.88], [-2.86, 10.18, 40.6], [-3.21, 6.32, 40.39], [-3.48, 2.49, 40.12], [-1.56, 6.02, 39.62], [-6.28, 5.32, 39.36], [-3.67, 7.75, 39.15], [-4.18, 5.17, 38.86], [-6.26, 6.95, 38.17], [-4.9, 8.7, 38.09], [-3.94, 10.34, 38.07], [-1.43, 9.04, 37.25], [-3.5, 4.42, 37.16], [-2.13, 6.13, 37.1], [-4.21, 7.95, 36.43], [-4.74, 5.36, 36.16], [-2.23, 7.78, 36.0], [-2.36, 4.0, 35.58], [-0.43, 7.52, 35.22], [-5.08, 6.7, 34.75], [-2.5, 9.28, 34.86], [-3.07, 6.62, 34.54], [-4.82, 8.31, 33.62], [-3.72, 9.88, 33.58], [-5.71, 5.43, 33.56]], "largest_force_eV_per_A": 0.062}, "notes_on_the_results": {"warnings": ["MgGeAs₂'s bare levels, and so the dipole, are those of its partly filled plane, and may be far from a real surface's. So may the line-up, where the crystals hardly bond.", "The joined cell has rearranged, moving an atom of Mg in MgGeAs₂ by 2.6 Å, and another search could end elsewhere.", "The crystals have begun to react or mix, and the values include that. These atoms have lost at least half of their shortest bonds to their own crystal, and are bonded to the other: 1 Mg of MgGeAs₂ (from As to O)."]}, "run_times": ["structure search with the learned potential PET-MAD and D3 (192 atoms): 874 s on 16 vCPUs (AMD EPYC).", "r²SCAN+rVV10 potentials and edges of a bulk crystal in our DFT code, 2 runs (8 to 14 atoms): 6 to 9 s each on 16 vCPUs (AMD EPYC, Intel Xeon).", "HSE06 band edges of a bulk crystal in our DFT code, 2 runs (8 to 14 atoms): 10 to 21 s each on 16 vCPUs (AMD EPYC).", "r²SCAN+rVV10 relaxation of a slab in our DFT code, 3 runs (80 to 192 atoms): 73 to 731 s each on 16 vCPUs (AMD EPYC).", "r²SCAN+rVV10 single point of a slab in our DFT code, 3 runs (80 to 192 atoms): 58 to 308 s each on 16 vCPUs (AMD EPYC)."]}